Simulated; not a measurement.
{"property": "how strain changes a point defect's energies", "host": "silicon", "formula": "Si", "defect": "Al on a site of Si paired with an interstitial Ni", "symbol": "Al_Si–Ni_i", "method": "Plane-wave PAW DFT, in a supercell of 256 sites with one k-point away from Γ, Gaussian smearing of 0.01 eV and no symmetry, at 0 K and without vibrations, dispersion or spin–orbit coupling. Each charge starts from its own lowest site, structure and spin, which a search of many sites, rebonded shapes and random moves had found in r²SCAN and HSE06, without strain and with an older build. HSE06 relaxed the atoms to 0.005 eV/Å without strain, and to 0.01 at each strain of the series. DD-r²SCAN and r²SCAN each moved the atoms again, without strain. Each method has its own lattice and elastic constants, and its cutoff's middle is 390 eV in HSE06, 570 eV in DD-r²SCAN and 570 eV in r²SCAN. DD-r²SCAN is a dielectric-dependent global hybrid on r²SCAN, whose 8.5% of exact exchange is the inverse of r²SCAN's optical permittivity. G₀W₀ gives only the slope of the host's gap, on r²SCAN's orbitals and lattice and among 6×6×6 k-points, and warned that its gap or screening isn't converged. Each relaxed cell was searched for lower electronic states, with an open shell's net spin held. A strained one starts from the unstrained structure and magnetic order, so another form may come lower under strain. Dipoles come from the stress less the perfect supercell's, averaged over the defect's own symmetry. Charged formation energies have Kumagai and Oba's correction, with r²SCAN's static permittivity and its slope in the strain. Their dipoles take the band edge's own slope, in place of the program's estimated offset.", "known_error": "Against measurements, and as a share of their mean size, HSE06 missed the volumes of 12 dopants in Si, Ge, GaAs and diamond by 20% on average, the pressure shifts of 16 levels in Si, Ge, GaAs and InP by 19%, and the traceless dipoles of 6 defects in Si and diamond by 26%, with every clear sign right. Most of those levels' shifts are largely the band's own. No other host was checked, and so no oxide or nitride.", "definitions": "Strain and stress are positive in tension. The conventional cell's a lies along x and its b in the plane of x and y, and tensors are listed as xx, yy, zz, yz, xz and xy. The elastic dipole is minus the formation energy's slope in the strain, with the atoms' chemical potentials fixed. The relaxation volume is that energy's slope in the pressure, where 1 Å³ is 6.24 meV/GPa. It's the crystal's change of volume at a fixed number of sites. An atom's listed neighbours are only its nearest, and may leave out bonds that are over about a tenth longer. A charged defect's values depend on where its electrons go, and have the Fermi level tied to the valence band's top unless they name the conduction band. Where a strain splits either edge, dipoles and slopes take its mean, while the series takes the highest valence state and the lowest conduction one. Under biaxial strain the crystal is a film on the named plane with a free face, and under uniaxial stress a bar along the named direction with free sides, both by linear elasticity. Slopes are for the printed orientation under each equivalent plane or direction. The series takes at each sign the one that lowers the energy most, as if the defect could turn. Each charge is oriented and turned by itself, so the difference of two charges' printed slopes needn't be a level's.", "notes": [], "host_crystal": {"space_group": "Fd-3m", "a_b_c_Å": {"HSE06": [5.439, 5.439, 5.439], "DD-r²SCAN": [5.438, 5.438, 5.438], "r²SCAN": [5.444, 5.444, 5.444]}, "volume_per_atom_Å3": {"HSE06": 20.11, "DD-r²SCAN": 20.1, "r²SCAN": 20.17}, "bulk_modulus_GPa": {"HSE06": 98, "DD-r²SCAN": 99, "r²SCAN": 97}, "elastic_constants_in_HSE06_GPa": {"C11": 169, "C12": 63, "C44": 81}, "band_gap_eV": {"HSE06": 1.14, "DD-r²SCAN": 1.13, "r²SCAN": 0.77}, "gap_under_pressure_meV_per_GPa": {"HSE06": -17.8, "DD-r²SCAN": -17.0, "r²SCAN": -17.7, "G₀W₀": -15.4}, "dipole_to_add_per_unit_charge_for_the_conduction_band_in_HSE06_eV": [-1.7, -1.7, -1.7, 0.0, 0.0, 0.0]}, "states": [{"charge": 0, "net_spin_μB": 1, "structure_in_HSE06": {"point_group_within_0.04_Å": "m", "in_words": "One Al has 1 Ni at 2.36 Å, 2 Si at 2.39 to 2.40 Å and 2 Si at 2.56 Å, and lies on a site of Si, which in the perfect crystal has 4 neighbours at a mean 2.35 Å. One Ni lies between the sites, with 5 Si at 2.31 to 2.38 Å and 1 Al at 2.36 Å. The largest moments, in μB, are 0.51 on Ni.", "nearest_atoms_Å": ["Ni -1.09 -0.31 0.31", "Al 1.09 0.31 -0.31", "Si -0.45 1.75 1.13", "Si -0.45 -1.13 -1.75", "Si -3.15 -1.06 1.06", "Si -1.75 0.33 2.51", "Si -1.75 -2.51 -0.33", "Si 2.39 1.73 -1.73", "Si 2.41 -1.11 1.11"]}, "Bader_charges_and_volumes_in_HSE06": "Al +1.93 e and 7.7 Å³; Ni -0.30 e and 14.6 Å³", "elastic_dipole_eV": {"HSE06": [8.8, 6.5, 6.5, -2.6, 0.7, -0.7], "DD-r²SCAN": [8.7, 5.9, 5.9, -3.5, 1.1, -1.1], "r²SCAN": [8.5, 5.5, 5.5, -3.9, 1.1, -1.1]}, "relaxation_volume_Å3": {"HSE06": 11.8, "DD-r²SCAN": 11.0, "r²SCAN": 10.8}, "slopes_of_the_formation_energy": {"meV_per_%_of_biaxial_strain": {"(0 0 1), (0 1 0)": {"HSE06": -105, "DD-r²SCAN": -102, "r²SCAN": -99}, "(1 0 0)": {"HSE06": -64, "DD-r²SCAN": -54, "r²SCAN": -48}}, "meV_per_%_of_strain_under_uniaxial_stress": {"[1 1 0], [1 0 -1]": {"HSE06": -41, "DD-r²SCAN": -37, "r²SCAN": -35}, "[1 -1 0], [1 0 1], [0 1 -1]": {"HSE06": -57, "DD-r²SCAN": -60, "r²SCAN": -60}, "[0 1 1]": {"HSE06": -2, "DD-r²SCAN": 12, "r²SCAN": 19}}}}, {"charge": -1, "net_spin_μB": 0, "structure_in_HSE06": {"point_group_within_0.04_Å": "m", "in_words": "One Al has 4 Si at 2.38 to 2.48 Å and 1 Ni at 2.39 Å, and lies on a site of Si, which in the perfect crystal has 4 neighbours at a mean 2.35 Å. One Ni lies between the sites, with 5 Si at 2.28 to 2.37 Å and 1 Al at 2.39 Å.", "nearest_atoms_Å": ["Al -0.43 0.43 -1.02", "Ni 0.43 -0.43 1.02", "Si -0.42 -2.40 1.82", "Si 2.40 0.42 1.82", "Si 0.96 -0.96 3.19", "Si 0.99 1.80 0.47", "Si -1.80 -0.99 0.47", "Si -1.83 1.83 -2.35", "Si 1.00 -1.00 -2.33"]}, "Bader_charges_and_volumes_in_HSE06": "Al +1.95 e and 7.4 Å³; Ni -0.43 e and 14.5 Å³", "elastic_dipole_eV": {"HSE06": [5.5, 5.5, 6.2, 0.3, -0.3, -1.4], "DD-r²SCAN": [5.4, 5.4, 6.1, 0.5, -0.5, -1.6], "r²SCAN": [5.2, 5.2, 5.9, 0.5, -0.5, -1.6]}, "relaxation_volume_Å3": {"HSE06": 9.4, "DD-r²SCAN": 9.1, "r²SCAN": 9.0}, "relaxation_volume_with_the_Fermi_level_at_the_conduction_band_Å3": {"HSE06": 12.2, "DD-r²SCAN": 11.8, "r²SCAN": 11.8}, "slopes_of_the_formation_energy": {"meV_per_%_of_biaxial_strain": {"(0 0 1)": {"HSE06": -64, "DD-r²SCAN": -63, "r²SCAN": -61}, "(0 1 0), (1 0 0)": {"HSE06": -76, "DD-r²SCAN": -75, "r²SCAN": -73}}, "meV_per_%_of_strain_under_uniaxial_stress": {"[1 1 0]": {"HSE06": -15, "DD-r²SCAN": -12, "r²SCAN": -11}, "[1 -1 0]": {"HSE06": -45, "DD-r²SCAN": -47, "r²SCAN": -46}, "[1 0 -1], [0 1 1]": {"HSE06": -39, "DD-r²SCAN": -40, "r²SCAN": -39}, "[1 0 1], [0 1 -1]": {"HSE06": -32, "DD-r²SCAN": -30, "r²SCAN": -29}}}}], "levels": [{"transition": "(0/-1)", "above_the_valence_band_eV": {"HSE06": 0.71, "DD-r²SCAN": 0.62, "r²SCAN": 0.4}, "growth_of_its_distance_from_the_valence_band_meV_per_GPa": {"HSE06": -15, "DD-r²SCAN": -12, "r²SCAN": -11}, "growth_of_its_distance_from_the_conduction_band_meV_per_GPa": {"HSE06": -2, "DD-r²SCAN": -5, "r²SCAN": -7}}], "agreement_of_the_methods": "Each of the defect's volumes and slopes has 3 methods. Of the 16 that aren't close to zero, they differ on the sign of 1 (the uniaxial slope for the charge 0 on [0 1 1]), and their range is a median 7% of the largest size. They agree on the order of the charges' volumes.", "series_in_HSE06": {"hydrostatic_pressure": {"volume_change_%": [-1.5, 0.0, 1.5], "pressure_GPa": [1.52, 0.0, -1.42], "band_gap_eV": [1.109, 1.136, 1.162], "charge_0": {"change_in_formation_energy_meV": [110, 0, -107], "mean_distance_from_Al_to_its_1_nearest_Ni_Å": [2.355, 2.362, 2.37], "mean_distance_from_Ni_to_its_5_nearest_Si_Å": [2.33, 2.34, 2.35]}, "charge_-1": {"change_in_formation_energy_meV": [86, 0, -85], "mean_distance_from_Al_to_its_4_nearest_Si_Å": [2.426, 2.438, 2.449], "mean_distance_from_Ni_to_its_5_nearest_Si_Å": [2.316, 2.318, 2.322]}, "(0/-1)_above_the_valence_band_eV": [0.691, 0.715, 0.736]}, "biaxial_strain_on_(0 0 1)_unless_another_is_named": {"strain_%": [-2.0, -1.0, 0.0, 1.0, 2.0], "stress_GPa": [-3.92, -1.9, 0.0, 1.8, 3.49], "volume_change_per_unit_strain": 1.26, "band_gap_eV": [0.89, 1.015, 1.136, 0.965, 0.799], "rise_of_the_valence_top_beyond_its_mean_slope_meV": [97, 46, 0, 86, 169], "what_spin–orbit_coupling_would_add_to_that_rise_meV": [0, 0, 0, -14, -16], "charge_0": {"plane": ["(1 0 0)", "(1 0 0)", null, "(0 0 1)", "(0 0 1)"], "change_in_formation_energy_meV": [119, 62, 0, -105, -210], "mean_distance_from_Al_to_its_1_nearest_Ni_Å": [2.37, 2.365, 2.362, 2.373, 2.385], "mean_distance_from_Ni_to_its_5_nearest_Si_Å": [2.318, 2.329, 2.34, 2.347, 2.354]}, "charge_-1": {"plane": ["(0 0 1)", "(0 0 1)", null, "(0 1 0)", "(0 1 0)"], "change_in_formation_energy_meV": [28, 18, 0, -163, -325], "mean_distance_from_Al_to_its_4_nearest_Si_Å": [2.421, 2.429, 2.438, 2.448, 2.459], "mean_distance_from_Ni_to_its_5_nearest_Si_Å": [2.31, 2.313, 2.318, 2.319, 2.323]}, "(0/-1)_above_the_valence_band_eV": [0.624, 0.671, 0.715, 0.657, 0.6]}, "uniaxial_stress_along_[1 1 0]_unless_another_is_named": {"strain_%": [-1.0, 0.0, 1.0], "stress_GPa": [-1.76, 0.0, 1.7], "volume_change_per_unit_strain": 0.59, "band_gap_eV": [1.027, 1.136, 1.048], "rise_of_the_valence_top_beyond_its_mean_slope_meV": [74, 0, 40], "what_spin–orbit_coupling_would_add_to_that_rise_meV": [-13, 0, -5], "charge_0": {"direction": ["[0 1 1]", null, "[0 1 -1]"], "change_in_formation_energy_meV": [0, 0, -58], "mean_distance_from_Al_to_its_1_nearest_Ni_Å": [2.366, 2.362, 2.361], "mean_distance_from_Ni_to_its_5_nearest_Si_Å": [2.329, 2.34, 2.34]}, "charge_-1": {"direction": ["[1 1 0]", null, "[1 -1 0]"], "change_in_formation_energy_meV": [-59, 0, -86], "mean_distance_from_Al_to_its_4_nearest_Si_Å": [2.435, 2.438, 2.443], "mean_distance_from_Ni_to_its_5_nearest_Si_Å": [2.311, 2.318, 2.317]}, "(0/-1)_above_the_valence_band_eV": [0.656, 0.715, 0.687]}}, "run_times": ["HSE06 relaxation and search for lower states of the perfect supercell, in the DFT code (256 atoms): 30 s on one H200.", "HSE06 relaxation and search for lower states, in the DFT code, 2 runs (257 atoms): 49 to 65 s each on one H100.", "HSE06 relaxations and searches for lower states under strain of the perfect supercell, in the DFT code, 3 runs (256 atoms): 59 to 105 s each on one H100.", "HSE06 relaxations and searches for lower states under strain of the perfect supercell, in the DFT code, 5 runs (256 atoms): 60 to 110 s each on one H200.", "HSE06 relaxations and searches for lower states under strain, in the DFT code, 2 runs (257 atoms): 327 to 350 s each on one H100.", "DD-r²SCAN relaxation and search for lower states of the perfect supercell, in the DFT code (256 atoms): 62 s on one H200.", "DD-r²SCAN relaxation and search for lower states, in the DFT code, 2 runs (257 atoms): 79 to 105 s each on one H100.", "r²SCAN relaxation and search for lower states of the perfect supercell, in the DFT code (256 atoms): 229 s on 16 vCPUs (AMD EPYC).", "r²SCAN relaxation and search for lower states, in the DFT code, 2 runs (257 atoms): 277 to 812 s each on 16 vCPUs (AMD EPYC, Intel Xeon)."]}